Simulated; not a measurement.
{"formula": "In3AlSb4", "space_group": "I-42m", "property": "band gap", "method": {"name": "HSE06, without phonons or spin–orbit coupling, but for the values that name the coupling", "program": "dft"}, "notes": ["The change that spin–orbit coupling makes to the gap is from HSE06 made self-consistent with it.", "In our tests on 16 gaps under 4 eV, HSE06 with the coupling was 0.2 eV narrower than measured on average, and it can be 1 eV narrower in an ionic crystal."], "structure": {"cell": {"a": 6.427, "c": 12.842}, "sites": [["In", "2a", 0, 0, 0], ["In", "4d", 0, 0.5, 0.25], ["Al", "2b", 0, 0, 0.5], ["Sb", "8i", 0.2395, 0.2395, 0.3793]], "relaxed_in": "r²SCAN+rVV10", "starting_structure": "a guess, made by putting other elements into another crystal's structure, and relaxing or resizing it with learned potentials"}, "values": {"band_gap_eV": 0.83, "gap_type": "direct", "valence_top_at": "Γ", "conduction_bottom_at": "Γ", "least_direct_gap_eV": 0.83, "band_gap_with_spin_orbit_eV": 0.59, "least_direct_gap_with_spin_orbit_eV": 0.59}, "ground_state": {"method": "r²SCAN+rVV10", "program": "dft", "energy_above_hull_meV_per_atom": 1, "band_gap_eV": 0.59, "band_gap_with_spin_orbit_eV": 0.37, "magnetic_order": "none"}, "notes_on_the_results": {"on_the_method": {"known_error": "In our tests on 27 semiconductors to which it gave under 1 eV, HSE06 missed the measured gap by 0.2 eV on average."}}, "run_times": {"this_property": ["HSE06 single point with band energies (8 atoms, 75 k-points, bands at 1 k-point): 48 s on 16 vCPUs (AMD EPYC).", "HSE06 single point (8 atoms, 16 k-points): 13 s on 16 vCPUs (AMD EPYC).", "HSE06+SOC single point (8 atoms, 16 k-points): 73 s on 16 vCPUs (AMD EPYC).", "Together these used 36 vCPU-minutes."]}}